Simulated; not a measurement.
{"solid": "ZnO", "about": "A crystal that was tested as a rival to conductors in their atomic layer deposition. It may be unstable, or no solid at these temperatures. It was relaxed from 2 structures of databases, of which the lowest goes on, with no shaking. No other forms were searched, so this needn't be the lowest or the usual one.", "method": "Plane-wave PAW DFT, with no Hubbard U or spin–orbit coupling. rev-vdW-DF2 made the structures, and the other functionals are single points on those. Each energy had a search for lower electronic states, and is extrapolated to no smearing. optB88-vdW is close kin to rev-vdW-DF2, so their agreement shows little, and RPBE has no dispersion, which leaves layered and molecular crystals strained or unbound. Every functional's thermal terms come from rev-vdW-DF2's harmonic phonons (by phonopy), at a fixed volume, with no electronic, magnetic or configurational entropy. Melting, sublimation and other changes of phase are ignored.", "lab_check": "This sort of solid hasn't been checked against measurements here.", "formation_in_eV_an_atom": {"from": "solid Zn and O₂ as an ideal gas at 1 bar", "static_energy": {"rev-vdW-DF2": -1.547, "r²SCAN+rVV10": -1.671, "optB88-vdW": -1.621, "RPBE": -1.299}, "agreement_on_that": "The methods agree on the sign, and range over 0.37 eV an atom, or 24% of their mean.", "enthalpy_at_298_K": {"rev-vdW-DF2": -1.539, "r²SCAN+rVV10": -1.663, "optB88-vdW": -1.614, "RPBE": -1.291}, "free_energy_at_200_°C": {"rev-vdW-DF2": -1.296, "r²SCAN+rVV10": -1.42, "optB88-vdW": -1.371, "RPBE": -1.048}, "free_energy_at_300_°C": {"rev-vdW-DF2": -1.246, "r²SCAN+rVV10": -1.37, "optB88-vdW": -1.321, "RPBE": -0.998}, "free_energy_at_400_°C": {"rev-vdW-DF2": -1.196, "r²SCAN+rVV10": -1.321, "optB88-vdW": -1.271, "RPBE": -0.948}}, "in_rev-vdW-DF2": {"space_group": "P6_3mc (186)", "volume_in_Å³_an_atom": 12.1, "shortest_distances_in_Å": {"O–O": 3.236, "O–Zn": 1.987, "Zn–Zn": 3.236}, "structure": {"cell": {"a_Å": 3.258, "b_Å": 3.258, "c_Å": 5.267, "alpha": 90.0, "beta": 90.0, "gamma": 120.0}, "fractional_positions": "Zn 0.6667 0.3333 0.5009; Zn 0.3333 0.6667 0.0009; O 0.6667 0.3333 0.8794; O 0.3333 0.6667 0.3794"}, "other_forms": [{"space_group": "F-43m (216)", "higher_by_eV_an_atom": 0.006}], "phonons": {"atoms_in_the_supercell": 48, "highest_in_cm⁻¹_with_no_LO–TO_splitting": 547, "zero_point_energy_in_eV_an_atom": 0.056, "entropy_at_298_K_in_J/K_a_mole_of_formula_units": 46.2}}, "Kohn–Sham_gap_in_eV_on_the_k-mesh,_which_can_miss_the_band_edges_or_a_crossing": {"rev-vdW-DF2": 0.79, "r²SCAN+rVV10": 1.16, "optB88-vdW": 0.85, "RPBE": 0.89}, "doubts": ["Some of these results are doubtful; see the notes after them."], "notes_on_the_results": {"doubts": ["0.2% of its modes are imaginary, down to 48i cm⁻¹, so either this structure would distort or the supercell or its k-mesh is too small. They count as 50 cm⁻¹, which makes its entropy doubtful."]}, "run_times": ["rev-vdW-DF2 relaxation of a crystal, 2 runs (2 to 4 atoms): 3 to 6 s each on 16 vCPUs (AMD EPYC).", "rev-vdW-DF2 single point, with a search for lower electronic states, 2 runs (2 to 4 atoms): 5 s each on 16 vCPUs (AMD EPYC).", "r²SCAN+rVV10 single point, with a search for lower electronic states (4 atoms): 4 s on 16 vCPUs (AMD EPYC).", "optB88-vdW single point, with a search for lower electronic states (4 atoms): 9 s on 16 vCPUs (AMD EPYC).", "RPBE single point, with a search for lower electronic states (4 atoms): 4 s on 16 vCPUs (AMD EPYC).", "rev-vdW-DF2 forces for phonopy's finite displacements, in the DFT code (48 atoms): 41 s on 16 vCPUs (AMD EPYC)."]}